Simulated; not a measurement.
{"series": "Defects on a site of O in rutile SnO2, at the charge 0", "what_changes": "the guest", "about": "These values are gathered from the members' own records, and the series may have further members that aren't given here. A pair of members is compared in the methods that have both. The methods disagree on it if two put it in opposite orders, each by more than any stated margin, and it's otherwise too close to tell if one is within that margin. Signs are counted likewise. A percentage is null where the mean size is within the margin. Agreement between methods doesn't show that they're right.", "quantities": [{"quantity": "the relaxation volume, in Å³", "methods_and_checks": ["Plane-wave PAW DFT, from supercells' stresses, with each method on its own lattice. Against measurements, and as a share of their mean size, HSE06 missed the volumes of 12 dopants in Si, Ge, GaAs and diamond by 20% on average, the pressure shifts of 16 levels in Si, Ge, GaAs and InP by 19%, and the traceless dipoles of 6 defects in Si and diamond by 26%, with every clear sign right. Most of those levels' shifts are largely the band's own. No other host was checked, and so no oxide or nitride."], "members": [{"member": "N on a site of O", "HSE06": 3.0, "DD-r²SCAN": 3.0, "r²SCAN": 3.0}, {"member": "S on a site of O", "HSE06": 13.0, "DD-r²SCAN": 12.7, "r²SCAN": 13.1}, {"member": "a vacancy of O", "HSE06": 1.0, "DD-r²SCAN": -0.5, "r²SCAN": 1.2}], "agreement": {"margin": 0.7, "all methods": {"on_each_member's_sign": {"agree": 2, "disagree": 0, "too_close_to_tell": 1}, "on_each_pair's_order": {"agree": 3, "disagree": 0}}, "DD-r²SCAN against HSE06": {"on_each_member's_sign": {"agree": 2, "disagree": 0, "too_close_to_tell": 1}, "on_each_pair's_order": {"agree": 3, "disagree": 0}, "mean_difference": -0.6, "mean_absolute_difference_as_percent_of_the_mean_size": 10.6, "mean_absolute_difference_in_changes_between_members_as_percent_of_their_mean_size": 12.5}, "r²SCAN against HSE06": {"on_each_member's_sign": {"agree": 3, "disagree": 0}, "on_each_pair's_order": {"agree": 3, "disagree": 0}, "mean_difference": 0.1, "mean_absolute_difference_as_percent_of_the_mean_size": 1.8, "mean_absolute_difference_in_changes_between_members_as_percent_of_their_mean_size": 1.7}}}]}